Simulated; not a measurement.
{"formula": "VSe2", "space_group": "P-6m2", "property": "Bader charges", "method": {"name": "r²SCAN+rVV10, with Bader's analysis of the density", "program": "our DFT code", "known_error": "In our tests on over 100 crystals, our DFT code's and VASP's mean charges of an element differed by 0.01 e in the median, and by about 0.3 e at most, in perchlorates, where our DFT code's match a calculation with all the electrons."}, "notes": ["A Bader charge is not an oxidation state: in a salt it's usually smaller, and in an alloy it also counts how the atoms share the space.", "Our own script averages the atoms' charges, and gives any maximum of the density on a bond between two like atoms of a non-metal or metalloid to those atoms.", "The remaining notes are on the crystal's structure and ground state.", "r²SCAN+rVV10 can choose the wrong magnetic order, or give one to a crystal that really has none."], "caution": "The crystal's structure or ground state is in some doubt; see the notes after the results.", "values": {"mean_charges_e": {"V": 1.36, "Se": -0.68}, "mean_basin_volumes_Å3": {"V": 9.9, "Se": 25.9}}, "structure": {"cell": {"a": 3.337, "c": 25.548}, "sites": [["V", "1a", 0, 0, 0], ["V", "1d", "1/3", "2/3", 0.5], ["V", "2g", 0, 0, 0.2498], ["Se", "2g", 0, 0, 0.4381], ["Se", "2h", "1/3", "2/3", 0.0619], ["Se", "2i", "2/3", "1/3", 0.188], ["Se", "2i", "2/3", "1/3", 0.3118]], "relaxed_in": "r²SCAN+rVV10", "starting_structure": "a guess, made by putting other elements into another crystal's structure, and relaxing or resizing it with learned potentials"}, "ground_state": {"method": "r²SCAN+rVV10", "program": "our DFT code", "energy_above_hull_meV_per_atom": 6, "magnetic_order": "ferrimagnetic", "kind_of_order_is_decided_in_this_method": false}, "notes_on_the_results": {"notes": ["The remaining notes are on the crystal's structure and ground state.", "The crystal's relaxation moved far from the starting structure.", "The magnetic order is undecided, since the lowest states are too close to rank with confidence. Its opposed V moments are equal, as in an antiferromagnet, and it counts as ferrimagnetic only because no symmetry relates their sites.", "Calculated moments can open a gap as narrow as this crystal's in one that is really a metal, as r²SCAN's do in TaSe₂, though a real gap may also be wider."]}, "run_times": {"this_property": ["Our DFT code, r²SCAN+rVV10 single point with Bader charges (12 atoms, 242 k-points, spin-polarised): 41 s on 16 vCPUs (AMD EPYC)."]}}